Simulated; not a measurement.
{"material": "amorphous Ge₁₈Si₁₇Se₆₅", "family": "chalcogenide glasses", "design": {"Ge": 18, "As": 0, "Sb": 0, "Si": 17, "Ga": 0, "chalcogens": {"Se": 100}}, "nominal_atomic_percent": {"Ge": 18, "Si": 17, "Se": 65.0}, "method": "One small cell of this glass, which a learned potential quenched from the melt. r²SCAN-D3 in the DFT code relaxed the atoms without spin, in a cell whose volume the potential had set, and HSE06 was run on the result. A gap lies between a cell's highest filled and lowest empty levels at Γ. The gap without tail states leaves about four orbitals per hundred atoms out of each band. The formation energy is from the elements' crystals, with no correction. The quench is many orders of magnitude faster than any real melt's, and the glass has no hydrogen or pores, so a deposited film may be denser or lighter. This composition may crystallise or unmix when it is really melted. In tests r²SCAN-D3 lowered the potential's resting cells by 20 to 75 meV/atom, so the potential's structures are approximate.", "check_against_measurements": "None of these values has been checked against measurements.", "atoms_in_the_cell": {"Ge": 14, "Se": 52, "Si": 14}, "shows_crystalline_order": false, "formation_energy_ev_per_atom": -0.297, "r2scan_gap_ev": 1.13, "r2scan_gap_without_tail_states_ev": 1.934, "hse06_gap_ev": 1.634, "hse06_gap_without_tail_states_ev": 2.549, "relaxation": {"converged": true, "steps": 16, "energy_change_ev": -2.053, "largest_force_left_ev_per_angstrom": 0.05}, "structure_from_the_learned_potential": {"cubic_cell_side_angstrom": 13.737, "positions_angstrom": {"Ge": [[3.778, 0.094, 9.33], [9.147, 7.45, 9.091], [8.372, 5.279, 6.384], [9.926, 12.434, 0.29], [13.029, 11.004, 6.802], [8.837, 1.568, 5.811], [2.376, 5.746, 4.177], [2.134, 1.883, 5.348], [6.478, 6.825, 0.908], [1.235, 8.366, 2.74], [9.973, 11.65, 5.408], [11.667, 13.295, 8.264], [9.91, 3.653, 3.178], [8.122, 12.714, 3.269]], "Se": [[8.741, 5.558, 4.01], [3.97, 2.641, 3.867], [0.459, 2.636, 3.751], [10.286, 6.039, 7.587], [5.786, 4.988, 2.264], [8.708, 6.497, 0.151], [12.116, 1.353, 9.745], [0.616, 7.611, 0.587], [9.655, 2.977, 11.938], [11.49, 4.323, 1.511], [1.212, 3.566, 7.971], [13.725, 7.102, 4.421], [10.379, 8.318, 10.931], [2.874, 5.611, 10.278], [10.878, 2.505, 5.019], [3.416, 7.786, 3.282], [8.736, 2.176, 1.7], [5.052, 2.805, 13.105], [4.864, 9.952, 6.545], [4.728, 6.587, 13.043], [2.972, 6.705, 6.652], [6.577, 8.852, 2.173], [7.083, 0.85, 4.314], [10.069, 9.986, 0.716], [11.436, 9.793, 5.555], [6.211, 6.356, 6.719], [5.213, 8.67, 9.687], [12.058, 1.055, 13.57], [7.071, 9.525, 12.333], [9.651, 12.803, 11.509], [2.207, 0.778, 1.036], [10.488, 12.936, 3.437], [7.565, 6.254, 10.393], [12.27, 11.131, 9.047], [1.412, 10.109, 6.201], [0.882, 10.671, 2.318], [2.379, 11.016, 9.457], [5.835, 12.469, 8.991], [1.543, 2.203, 11.418], [4.277, 13.393, 11.937], [3.16, 10.045, 13.056], [2.147, 4.536, 1.075], [0.623, 12.681, 12.165], [8.352, 9.267, 7.774], [9.37, 13.242, 7.306], [4.671, 2.472, 9.228], [13.085, 13.342, 6.343], [7.312, 12.358, 0.992], [13.247, 10.608, 12.436], [7.865, 10.836, 4.67], [13.651, 7.22, 8.287], [7.721, 3.112, 7.215]], "Si": [[4.37, 4.675, 0.509], [8.43, 7.687, 11.963], [4.553, 10.628, 8.713], [2.643, 11.748, 11.65], [1.038, 9.808, 0.194], [10.811, 1.01, 11.614], [10.483, 2.659, 0.312], [0.981, 7.887, 6.386], [2.67, 3.378, 9.769], [7.822, 10.074, 0.68], [2.275, 2.635, 2.367], [1.685, 5.766, 8.334], [3.189, 1.523, 12.847], [6.227, 8.458, 7.631]]}}, "structure_relaxed_by_dft": {"cubic_cell_side_angstrom": 13.737, "positions_angstrom": {"Ge": [[3.782, 0.599, 9.384], [8.937, 7.155, 8.978], [8.068, 5.542, 5.851], [10.283, 12.176, 0.329], [13.211, 10.808, 6.81], [8.48, 1.793, 6.008], [2.534, 5.581, 4.143], [2.34, 1.732, 5.56], [6.423, 6.733, 1.02], [1.379, 8.353, 2.747], [10.183, 11.472, 5.362], [11.738, 12.929, 8.336], [9.936, 3.899, 3.076], [8.312, 12.595, 3.326]], "Se": [[8.97, 6.016, 3.667], [4.001, 2.209, 3.824], [0.455, 2.359, 4.116], [9.838, 5.587, 7.474], [5.797, 4.97, 2.513], [8.484, 6.174, 13.728], [11.949, 1.18, 9.591], [0.624, 7.719, 0.584], [9.628, 2.877, 11.785], [11.583, 4.435, 1.377], [1.256, 3.518, 8.241], [0.139, 6.944, 4.326], [10.31, 7.607, 10.882], [2.612, 5.891, 10.425], [10.575, 2.865, 5.046], [3.515, 7.735, 3.396], [8.745, 2.407, 1.602], [4.895, 2.617, 13.702], [5.24, 10.595, 6.455], [4.548, 6.463, 13.28], [3.003, 6.65, 6.814], [6.632, 8.801, 2.136], [7.101, 0.65, 4.141], [10.241, 9.648, 0.713], [11.686, 9.651, 5.448], [6.278, 7.18, 6.007], [5.234, 8.993, 9.469], [12.045, 1.17, 13.502], [7.156, 9.438, 12.276], [9.828, 12.589, 11.55], [1.757, 0.756, 1.098], [10.673, 12.92, 3.537], [7.091, 6.31, 10.227], [12.507, 10.789, 9.076], [1.611, 9.951, 6.224], [1.098, 10.679, 2.465], [2.478, 11.341, 9.307], [5.834, 12.992, 9.06], [1.47, 2.574, 11.715], [4.087, 13.571, 11.956], [3.065, 10.163, 12.938], [2.032, 4.515, 1.509], [0.484, 12.74, 12.014], [8.599, 9.317, 8.014], [9.586, 12.595, 7.401], [4.801, 2.886, 9.723], [13.225, 13.145, 6.444], [7.621, 12.148, 0.983], [13.116, 10.757, 12.68], [8.188, 10.544, 4.533], [13.47, 7.049, 8.016], [6.756, 3.639, 5.939]], "Si": [[4.264, 4.627, 0.86], [8.241, 7.444, 11.858], [4.703, 11.058, 8.645], [2.535, 11.869, 11.534], [1.039, 9.94, 0.278], [10.791, 0.884, 11.58], [10.478, 2.802, 0.19], [1.076, 7.765, 6.325], [2.726, 3.609, 10.072], [8.028, 9.851, 0.634], [2.124, 2.438, 2.599], [1.591, 5.754, 8.414], [2.975, 1.558, 13.085], [6.424, 8.916, 7.486]]}}, "run_times": ["a learned potential's quench at 0.5 K/ps in LAMMPS, 4 melts to a run, 4 runs (400 atoms): 5,835 to 7,990 s each on 4 vCPUs (AMD EPYC).", "a learned potential's quench of 6 small cells in LAMMPS (80 atoms): 318 s on 4 vCPUs (AMD EPYC).", "r²SCAN-D3 relaxation, 6 runs (78 to 82 atoms): 130 to 655 s each on 16 vCPUs (AMD EPYC, Intel Xeon).", "r²SCAN-D3 single point, 6 runs (78 to 82 atoms): 11 to 18 s each on 16 vCPUs (AMD EPYC, Intel Xeon).", "HSE06 single point, 6 runs (78 to 82 atoms): 26 to 86 s each on 16 vCPUs (AMD EPYC, Intel Xeon)."]}